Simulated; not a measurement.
{"material": "amorphous As₃₉Si₁₄S₂₈.₇Se₁₈.₃", "family": "chalcogenide glasses", "design": {"Ge": 0, "As": 39, "Sb": 0, "Si": 14, "Ga": 0, "chalcogens": {"S": 61, "Se": 39}}, "nominal_atomic_percent": {"As": 39, "Si": 14, "S": 28.67, "Se": 18.33}, "method": "One small cell of this glass, which a learned potential quenched from the melt. r²SCAN-D3 in the DFT code relaxed the atoms without spin, in a cell whose volume the potential had set, and HSE06 was run on the result. A gap lies between a cell's highest filled and lowest empty levels at Γ. The gap without tail states leaves about four orbitals per hundred atoms out of each band. The formation energy is from the elements' crystals, with no correction. The quench is many orders of magnitude faster than any real melt's, and the glass has no hydrogen or pores, so a deposited film may be denser or lighter. This composition may crystallise or unmix when it is really melted. In tests r²SCAN-D3 lowered the potential's resting cells by 20 to 75 meV/atom, so the potential's structures are approximate.", "check_against_measurements": "None of these values has been checked against measurements.", "atoms_in_the_cell": {"As": 32, "S": 24, "Se": 15, "Si": 11}, "shows_crystalline_order": false, "formation_energy_ev_per_atom": -0.188, "r2scan_gap_ev": 0.289, "r2scan_gap_without_tail_states_ev": 1.685, "hse06_gap_ev": 0.541, "hse06_gap_without_tail_states_ev": 2.124, "relaxation": {"converged": true, "steps": 13, "energy_change_ev": -1.756, "largest_force_left_ev_per_angstrom": 0.051}, "structure_from_the_learned_potential": {"cubic_cell_side_angstrom": 13.473, "positions_angstrom": {"As": [[6.105, 5.603, 12.039], [8.965, 0.937, 11.368], [10.401, 1.616, 9.481], [2.798, 7.159, 12.606], [3.313, 8.925, 7.154], [2.073, 9.453, 3.84], [0.392, 12.579, 12.948], [9.672, 3.127, 6.123], [0.961, 12.111, 10.42], [1.051, 9.266, 6.099], [8.87, 12.169, 10.248], [4.421, 1.191, 5.725], [5.718, 3.83, 0.235], [2.654, 3.839, 11.561], [11.593, 6.64, 7.815], [7.803, 2.279, 4.691], [4.401, 9.256, 4.977], [2.01, 5.046, 0.15], [6.828, 12.955, 9.045], [13.457, 9.909, 1.974], [0.457, 6.445, 8.657], [8.44, 2.238, 8.087], [6.439, 9.461, 9.955], [4.306, 2.232, 12.449], [4.058, 5.051, 1.574], [10.587, 0.901, 13.378], [12.297, 5.985, 5.426], [7.141, 5.237, 4.505], [2.227, 6.994, 3.704], [1.07, 6.796, 6.079], [3.966, 11.003, 8.366], [3.94, 5.821, 10.843]], "S": [[10.692, 3.859, 9.853], [3.447, 2.097, 7.554], [13.096, 13.13, 3.592], [2.835, 1.54, 0.585], [9.701, 0.399, 3.21], [11.509, 7.623, 4.085], [4.306, 7.022, 4.61], [0.088, 7.757, 1.289], [11.282, 8.88, 7.827], [4.276, 9.961, 10.352], [9.201, 6.713, 10.873], [9.417, 4.061, 13.221], [11.258, 12.738, 6.261], [12.509, 11.552, 9.379], [7.938, 0.224, 7.224], [7.613, 11.662, 1.3], [8.146, 3.824, 3.084], [0.859, 8.508, 9.547], [4.018, 12.066, 2.206], [10.302, 10.707, 3.552], [1.191, 10.579, 0.209], [11.977, 4.702, 2.044], [6.356, 10.876, 8.025], [6.017, 1.148, 2.192]], "Se": [[11.5, 12.175, 13.21], [6.902, 11.898, 4.555], [7.062, 4.019, 10.455], [8.758, 5.333, 6.277], [9.991, 7.557, 0.859], [1.527, 12.542, 6.647], [2.843, 1.706, 3.971], [13.452, 2.175, 6.414], [12.522, 2.264, 12.809], [5.839, 3.326, 5.718], [0.929, 1.015, 9.888], [11.37, 9.334, 11.603], [7.417, 10.885, 11.649], [4.573, 7.273, 0.748], [12.525, 5.771, 12.048]], "Si": [[12.403, 9.421, 9.564], [3.927, 0.747, 2.219], [10.789, 7.24, 12.195], [8.668, 11.984, 3.128], [9.159, 4.591, 11.149], [11.787, 6.841, 2.089], [6.076, 12.501, 2.526], [1.56, 1.106, 7.69], [13.166, 0.041, 5.706], [11.559, 4.231, 13.445], [11.121, 12.584, 4.149]]}}, "structure_relaxed_by_dft": {"cubic_cell_side_angstrom": 13.473, "positions_angstrom": {"As": [[5.843, 5.891, 11.967], [8.73, 0.816, 11.455], [10.046, 1.55, 9.484], [2.373, 7.069, 12.532], [3.271, 8.763, 7.121], [2.166, 9.579, 3.676], [0.404, 12.418, 13.063], [9.416, 3.171, 6.379], [1.145, 11.731, 10.587], [0.955, 9.459, 5.835], [8.759, 12.043, 10.305], [4.737, 1.081, 5.726], [5.641, 4.182, 0.208], [2.638, 3.8, 11.439], [11.552, 6.534, 7.687], [7.673, 2.598, 4.651], [5.0, 9.054, 5.528], [1.778, 4.828, 0.035], [6.703, 12.895, 9.133], [0.097, 9.71, 2.211], [0.594, 6.373, 8.177], [8.037, 2.182, 8.181], [6.476, 9.312, 10.012], [4.431, 2.419, 12.429], [3.761, 5.011, 1.54], [10.483, 0.841, 13.353], [12.177, 5.941, 5.316], [7.294, 5.773, 4.837], [2.463, 7.128, 3.587], [0.894, 7.047, 5.746], [3.824, 10.67, 8.632], [3.719, 5.895, 10.749]], "S": [[10.451, 3.765, 9.805], [3.784, 1.929, 7.611], [13.352, 13.12, 3.805], [2.906, 1.87, 0.597], [10.0, 0.587, 3.457], [10.99, 7.364, 4.011], [4.486, 7.093, 4.515], [0.057, 7.511, 1.528], [11.315, 8.807, 7.663], [4.28, 9.379, 10.513], [9.161, 6.757, 10.781], [9.277, 4.059, 13.096], [11.483, 12.618, 6.407], [12.719, 11.453, 9.365], [7.672, 0.145, 7.242], [8.059, 12.229, 1.094], [8.312, 4.409, 3.402], [0.814, 8.223, 9.435], [4.326, 12.275, 1.739], [10.408, 10.848, 3.545], [1.128, 10.376, 0.267], [11.815, 4.62, 1.902], [6.144, 10.816, 8.134], [6.116, 1.47, 2.074]], "Se": [[11.491, 12.132, 13.12], [6.968, 12.011, 4.231], [6.809, 4.247, 10.421], [8.761, 5.433, 6.766], [9.906, 7.615, 0.754], [1.831, 12.363, 6.729], [2.976, 1.559, 4.015], [0.227, 1.972, 6.872], [12.382, 2.207, 12.699], [5.789, 3.748, 5.49], [1.542, 0.597, 10.17], [11.409, 9.311, 11.442], [7.195, 10.851, 11.708], [3.923, 7.378, 0.927], [12.429, 5.755, 11.957]], "Si": [[12.437, 9.316, 9.396], [4.044, 0.934, 2.141], [10.744, 7.269, 12.109], [8.9, 12.264, 3.072], [8.963, 4.637, 11.042], [11.592, 6.761, 2.042], [6.309, 12.821, 2.211], [1.977, 0.847, 7.892], [13.428, 13.386, 5.948], [11.423, 4.189, 13.302], [11.338, 12.627, 4.287]]}}, "run_times": ["a learned potential's quench at 0.5 K/ps in LAMMPS, 4 melts to a run, 4 runs (399 to 401 atoms): 6,047 to 6,168 s each on 4 vCPUs (AMD EPYC).", "a learned potential's quench of 6 small cells in LAMMPS (81 atoms): 267 s on 4 vCPUs (AMD EPYC).", "r²SCAN-D3 relaxation, 6 runs (77 to 82 atoms): 57 to 310 s each on 16 vCPUs (AMD EPYC, Intel Xeon).", "r²SCAN-D3 single point, 6 runs (77 to 82 atoms): 11 to 37 s each on 16 vCPUs (AMD EPYC, Intel Xeon).", "HSE06 single point, 6 runs (77 to 82 atoms): 25 to 60 s each on 16 vCPUs (AMD EPYC, Intel Xeon)."]}